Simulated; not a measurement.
{"material": "P2₁/c Co₂Al₉(001) on Fd-3m ZnRh₂O₄(100)", "family": "metals on semiconductors and insulators", "design": {"substrate": "ZnRh2O4", "film": "Co2Al9", "fit": 1}, "method": "One abrupt interface between two stoichiometric slabs in vacuum, at 0 K, with the film strained to the substrate. Indices are on the axes of each space group's standard setting. Each crystal was relaxed beforehand in r²SCAN+rVV10 in VASP. The learned potential PET-MAD ranked its faces and endings, and with D3 chose the arrangement, and but for magnetic metals and some other magnets set the film's thinning and inner displacements and each slab's far face, which DFT holds as they are. r²SCAN+rVV10 in our DFT code (PAW, 480 eV, dipole correction) relaxed up to 6 Å on each side of the interface, and the same atoms of each slab alone, for up to three pairs of endings. The values are those of the pair with the highest work of separation less the cost of its two cuts, which is the potential's less what the bare slabs gain in DFT. Band edges are those of the unstrained bulk crystals in HSE06, plus any spin–orbit shift from r²SCAN in VASP, lined up by the atoms' potentials in each slab's middle, and followed to the interface along any field there.", "check_against_measurements": {"summary": "The barriers were compared with published measurements on 249 pairs, whatever face was measured and with a pair's two barriers related by its measured gap, and were 0.45 eV off for electrons and 0.53 for holes (root mean square), with the largest misses on wide gaps. Their differences between two substrates under one metal beat predicting none, though for electrons only narrowly without the gaps of over 5 eV, but those between two metals on one substrate didn't: they were 0.44 eV off against 0.38, though 70% of those measured at 0.2 eV or more had the right sign. The works were compared with those of 62 pairs, mostly from liquid drops on ceramics or glass and then raised by 28% (the median by which the solid metals' calculated surface energies exceed their liquids' measured surface tensions), and were 0.76 J/m² too high on average, most of all on nitrides, SiC and diamond, and their differences were worse than predicting none (1.04 against 0.54 J/m²). The dipole is unchecked. Where two metals' barriers were calculated to differ by 0.65 eV or more, the measured difference was typically a third of that, so a ranking of metals is the calculation's, and may not hold in real contacts. The 25 electron barriers that were calculated at 0.6 eV or less, with 1.5 eV or more for holes, were 0.5 eV too low on average. About a fifth of the library was added after this comparison: most of its magnets, ordered alloys and semimetals, every crystal of over 24 atoms, and those with Pr, Nd or a noble gas. Eleven electron barriers with those metals, seven of them Cr's, were then 0.77 eV off, or 0.43 without Cr on BN, which was 2.2 eV too low. Three more were stopped unfinished.", "properties": {"electron barrier": {"bar": "missed, with an error in a change of substrate of 0.63 eV, against a bar of 0.40 and 1.31 for predicting no change", "least_change_taken_as_resolved": "0.65 eV"}, "hole barrier": {"bar": "missed, with an error in a change of substrate of 0.80 eV, against a bar of 0.40 and 1.71 for predicting no change", "least_change_taken_as_resolved": "0.8 eV"}}, "failed": {"a barrier's change between two metals on one substrate": "an error of 0.44 eV, against a bar of 0.40 and 0.38 for predicting no change", "work of separation": "an error in a change of 1.04 J/m², against a bar of 0.45 and 0.54 for predicting no change"}}, "known_limit": "Against measurements of liquid metals on crystals with a gap, this method's works of separation did worse than predicting no change. They are those of ideal, clean faces, and can be many times the measured ones, above all on diamond, SiC and nitrides. Our DFT code often warns that a k-mesh, which is shifted off Γ, lacks the crystal's symmetry. For 107 bulk crystals with that warning, the HSE06 gaps were within 0.1 eV of VASP's. Its effect on the slabs is untested.", "warnings": ["Nothing tests how far the two crystals would react in time, or whether this interface could be grown. Other faces, endings or oxygen contents can give very different values."], "caution": "Some of these results are doubtful; see the notes after them.", "substrate": {"formula": "ZnRh2O4", "space_group": "Fd-3m", "lattice_lengths_A": [8.506, 8.506, 8.506], "face": "(100)", "cells_in_the_ending": 1, "outer_planes_before_relaxing": "RhO₂, Zn at 1.1 Å, Rh₂O₄ at 2.2 Å (the cut goes through a plane of Rh₂O₄, and leaves it partly filled, with RhO₂)", "on_the_relaxed_bare_face": "each element's outermost atom lies at a depth of 0.0 Å for O, 0.3 Å for Rh and 1.4 Å for Zn", "hse06_gap_eV": 2.93, "r2scan_rvv10_gap_without_spin_orbit_coupling_eV": 1.38, "spin_orbit_coupling_included": true, "bare_ionisation_energy_eV": 6.65, "bare_electron_affinity_eV": 3.72}, "film": {"formula": "Co2Al9", "space_group": "P2_1/c", "lattice_lengths_A": [6.127, 6.216, 8.448], "face": "(001)", "cells_in_the_ending": 1, "outer_planes_before_relaxing": "Al, Al₃ at 0.4 Å, Al at 0.7 Å, Co at 1.8 Å", "on_the_relaxed_bare_face": "each element's outermost atom lies at a depth of 0.0 Å for Al and 1.4 Å for Co", "note": "The lattice lengths are the unstrained crystal's, and the bare levels the strained film's.", "bare_work_function_eV": 4.17}, "fit": "1 cell of Co₂Al₉(001) on 1 of ZnRh₂O₄(100), with [100] along [011], in 36.2 Å² and 110 atoms; the film is strained by −1.8% and −3.2% in the plane and +1.7% along its normal", "values": {"electron_barrier_eV": 1.07, "hole_barrier_eV": 1.86, "work_of_separation_J_per_m2": 5.54, "shortest_distance_across_A": 1.82, "interface_dipole_eV": -0.62}, "standard_errors": {}, "definitions": {"electron_barrier_eV": "The substrate's conduction edge less the Fermi level.", "hole_barrier_eV": "The Fermi level less the substrate's valence edge.", "work_of_separation_J_per_m2": "The energy to part the interface into two relaxed slabs, with the film still strained.", "shortest_distance_across_A": "The shortest distance between an atom of the substrate and one of the film.", "interface_dipole_eV": "How far joining raises the film's levels against the substrate's, from where a common vacuum level puts them."}, "search": ["the learned potential PET-MAD, with D3's dispersion, relaxed 128 placings of 2 pairs of endings, and has a work of separation of 5.63 J/m² for this one", "ZnRh₂O₄ ends, before relaxing and in one cell of its face, in RhO₂, Zn at 1.1 Å, Rh₂O₄ at 2.2 Å (the cut goes through a plane of Rh₂O₄, and leaves it partly filled, with RhO₂)", "Co₂Al₉ ends, before relaxing and in one cell of its face, in Al, Al₃ at 0.4 Å, Al at 0.7 Å, Co at 1.8 Å"], "other_endings": ["in the same DFT with Co₂Al₉ ending in Co, Al₂ at 0.5 Å, Al₂ at 0.9 Å, Co at 1.4 Å, which ranks 1.03 J/m² behind: electron barrier 1.56 eV, hole barrier 1.38 eV, dipole −0.82 eV and work of separation 4.47 J/m², with a bare work function of 4.46 eV for Co₂Al₉ and Al–O nearest across (its joined cell's furthest atom, of O, moved 1.57 Å; less sure, for states deep in a bare slab's gap, a rearranged joined cell and the start of a reaction or of mixing)"], "bonding": "shortest distance across 1.82 Å (Al–O, the film's atom first); contacts within 1.17 times their covalent radii and 0.7 Å of both atoms' shortest: Al–O 19.4 per nm² at 1.82–1.97 Å, Al–Rh 13.8 per nm² at 2.33–2.58 Å", "structure": {"cell_A": [[6.014, 0.0, 0.0], [0.0, 6.014, 0.0], [0.0, 0.0, 50.4]], "symbols": "O Rh O Zn O O Rh Rh O O Zn O O Rh Rh O O Zn O O Rh Rh O O Zn O O Rh Rh O O Zn O O Rh Rh O O Zn O O Rh Rh O O Zn O O Rh Rh O O Zn O O Rh Rh O O Zn O O Rh Rh O O Zn O O Rh Rh O O Zn O Rh O Co Al Al Al Al Co Al Al Al Al Al Co Al Al Al Al Co Al Al Al Al Al Co Al Al Al Al Co Al Al Al Al Al", "substrate_atoms": 77, "positions_from_the_learned_potential_A": [[1.67, 3.44, 7.23], [0.31, 4.63, 7.57], [4.83, 5.68, 7.68], [2.68, 2.93, 8.68], [6.01, 1.28, 9.6], [0.01, 4.56, 9.57], [4.53, 5.96, 9.55], [1.45, 5.94, 9.6], [2.99, 4.58, 9.7], [2.98, 1.32, 9.64], [5.99, 2.85, 10.68], [1.64, 0.0, 11.65], [4.38, 0.01, 11.65], [3.0, 1.5, 11.71], [3.01, 4.51, 11.72], [4.38, 3.0, 11.81], [1.62, 3.0, 11.8], [6.0, 6.01, 12.77], [3.01, 4.39, 13.76], [3.01, 1.62, 13.76], [1.5, 3.01, 13.84], [4.51, 3.01, 13.84], [0.0, 1.62, 13.92], [0.0, 4.39, 13.92], [3.01, 0.0, 14.9], [4.63, 3.01, 15.89], [1.39, 3.01, 15.89], [0.0, 4.51, 15.97], [0.0, 1.5, 15.97], [1.39, 0.0, 16.05], [4.63, 0.0, 16.05], [3.01, 3.01, 17.03], [6.01, 1.39, 18.01], [6.01, 4.63, 18.01], [4.51, 0.0, 18.09], [1.5, 0.0, 18.09], [3.01, 4.63, 18.18], [3.01, 1.39, 18.18], [0.0, 3.01, 19.16], [1.62, 0.0, 20.14], [4.39, 0.0, 20.14], [3.01, 1.5, 20.22], [3.01, 4.51, 20.22], [4.39, 3.01, 20.3], [1.62, 3.01, 20.3], [0.0, 0.0, 21.28], [3.01, 4.39, 22.26], [3.01, 1.62, 22.26], [1.5, 3.01, 22.35], [4.51, 3.01, 22.35], [0.0, 1.62, 22.43], [0.0, 4.39, 22.43], [3.01, 0.0, 23.41], [4.63, 3.01, 24.39], [1.39, 3.01, 24.39], [6.01, 4.51, 24.47], [0.0, 1.5, 24.47], [1.39, 0.0, 24.55], [4.63, 0.0, 24.55], [3.01, 3.06, 25.52], [6.01, 1.4, 26.53], [0.0, 4.67, 26.5], [4.49, 0.0, 26.6], [1.51, 0.01, 26.59], [3.0, 4.66, 26.6], [3.01, 1.41, 26.69], [5.96, 3.06, 27.54], [1.6, 0.06, 28.65], [4.33, 0.03, 28.66], [2.99, 1.55, 28.69], [2.95, 4.57, 28.99], [4.33, 3.06, 28.7], [1.59, 3.04, 28.73], [5.96, 0.55, 29.57], [2.6, 1.46, 30.86], [5.27, 2.81, 30.52], [0.55, 5.9, 31.53], [1.04, 1.44, 43.17], [2.92, 2.66, 43.03], [5.84, 3.3, 42.93], [5.22, 0.21, 42.7], [2.34, 5.67, 42.75], [4.05, 4.37, 41.91], [1.09, 1.28, 40.85], [4.65, 2.47, 40.53], [2.29, 3.69, 40.56], [5.94, 4.84, 40.44], [3.59, 0.01, 40.14], [0.6, 2.98, 39.11], [2.64, 1.94, 38.56], [5.68, 0.9, 38.53], [4.57, 3.9, 38.23], [1.6, 4.95, 38.23], [3.65, 5.99, 37.67], [0.69, 3.01, 36.63], [4.28, 1.85, 36.29], [1.94, 0.68, 36.24], [5.59, 5.52, 36.26], [3.18, 4.34, 35.89], [0.18, 1.34, 34.83], [2.12, 2.52, 34.25], [5.25, 3.48, 34.39], [4.08, 0.4, 34.03], [1.26, 5.28, 34.06], [3.27, 4.38, 33.22], [0.11, 1.47, 32.44], [3.66, 2.28, 32.17], [1.56, 3.02, 30.54], [5.38, 4.58, 32.04], [2.44, 5.61, 31.31]], "relaxed_positions_A": [[1.67, 3.44, 7.23], [0.31, 4.63, 7.57], [4.83, 5.68, 7.68], [2.68, 2.93, 8.68], [6.01, 1.28, 9.6], [0.01, 4.56, 9.57], [4.53, 5.96, 9.55], [1.45, 5.94, 9.6], [2.99, 4.58, 9.7], [2.98, 1.32, 9.64], [5.99, 2.85, 10.68], [1.64, 0.0, 11.65], [4.38, 0.01, 11.65], [3.0, 1.5, 11.71], [3.01, 4.51, 11.72], [4.38, 3.0, 11.81], [1.62, 3.0, 11.8], [6.0, 6.01, 12.77], [3.01, 4.39, 13.76], [3.01, 1.62, 13.76], [1.5, 3.01, 13.84], [4.51, 3.01, 13.84], [0.0, 1.62, 13.92], [0.0, 4.39, 13.92], [3.01, 0.0, 14.9], [4.63, 3.01, 15.89], [1.39, 3.01, 15.89], [0.0, 4.51, 15.97], [0.0, 1.5, 15.97], [1.39, 0.0, 16.05], [4.63, 0.0, 16.05], [3.01, 3.01, 17.03], [6.01, 1.39, 18.01], [6.01, 4.63, 18.01], [4.51, 0.0, 18.09], [1.5, 0.0, 18.09], [3.01, 4.63, 18.18], [3.01, 1.39, 18.18], [0.0, 3.01, 19.16], [1.62, 0.0, 20.14], [4.39, 0.0, 20.14], [3.01, 1.5, 20.22], [3.01, 4.51, 20.22], [4.39, 3.01, 20.3], [1.62, 3.01, 20.3], [0.0, 0.0, 21.28], [3.01, 4.39, 22.26], [3.01, 1.62, 22.26], [1.5, 3.01, 22.35], [4.51, 3.01, 22.35], [0.0, 1.62, 22.43], [0.0, 4.39, 22.43], [3.01, 0.0, 23.41], [4.63, 3.01, 24.39], [1.39, 3.01, 24.39], [6.01, 4.51, 24.47], [0.0, 1.5, 24.47], [1.39, 0.0, 24.55], [4.63, 0.0, 24.55], [3.01, 3.06, 25.52], [6.01, 1.4, 26.53], [-0.0, 4.67, 26.5], [4.49, 0.0, 26.6], [1.51, 0.01, 26.59], [3.0, 4.66, 26.59], [3.01, 1.41, 26.69], [5.96, 3.05, 27.55], [1.58, 0.06, 28.64], [4.34, 0.04, 28.66], [2.98, 1.55, 28.69], [2.92, 4.58, 28.99], [4.32, 3.07, 28.69], [1.58, 3.05, 28.77], [5.95, 0.53, 29.58], [2.64, 1.47, 30.87], [5.27, 2.83, 30.49], [0.55, 5.89, 31.46], [1.03, 1.41, 43.22], [2.91, 2.64, 43.07], [5.82, 3.28, 42.98], [5.2, 0.19, 42.75], [2.32, 5.64, 42.79], [4.04, 4.34, 41.95], [1.08, 1.25, 40.9], [4.64, 2.45, 40.58], [2.28, 3.67, 40.61], [5.93, 4.81, 40.48], [3.58, -0.01, 40.19], [0.59, 2.96, 39.15], [2.63, 1.91, 38.61], [5.67, 0.88, 38.57], [4.55, 3.87, 38.28], [1.59, 4.92, 38.28], [3.64, 5.97, 37.71], [0.68, 2.98, 36.66], [4.27, 1.8, 36.3], [1.93, 0.66, 36.28], [5.59, 5.51, 36.29], [3.18, 4.32, 35.92], [0.2, 1.31, 34.84], [2.13, 2.49, 34.26], [5.26, 3.45, 34.4], [4.12, 0.39, 34.0], [1.26, 5.28, 34.07], [3.27, 4.36, 33.24], [0.11, 1.46, 32.44], [3.69, 2.29, 32.18], [1.58, 3.02, 30.59], [5.42, 4.57, 32.09], [2.46, 5.57, 31.32]], "largest_force_eV_per_A": 0.029}, "notes_on_the_results": {"warnings": ["The slab of ZnRh₂O₄ carries a field, by which its levels are put 0.27 eV lower at the interface than in its middle. The values are less sure for that.", "Alone, the slab of ZnRh₂O₄ has states deep in its gap, as a face that isn't fully reconstructed does. Its bare levels, the dipole and the work may therefore be far from a real surface's, and so may the line-up where the crystals hardly bond.", "The joined cell has rearranged, moving an atom of O in ZnRh₂O₄ by 1.7 Å and an atom of Al in Co₂Al₉ by 1.6 Å, and another search could end elsewhere.", "The crystals have begun to react or mix, and the values include that. These atoms have lost at least half of their shortest bonds to their own crystal, and are bonded to the other: 2 O of ZnRh₂O₄ (from Rh to Al) and 1 Rh of ZnRh₂O₄ (from O to Al)."]}, "run_times": ["structure search with the learned potential PET-MAD and D3 (110 atoms): 405 s on 16 vCPUs (AMD EPYC).", "r²SCAN+rVV10 potentials and edges of a bulk crystal in our DFT code (14 atoms): 10 s on 16 vCPUs (AMD EPYC).", "HSE06 band edges of a bulk crystal in our DFT code (14 atoms): 31 s on 16 vCPUs (Intel Xeon).", "r²SCAN+rVV10 relaxation of a slab in our DFT code, 5 runs (33 to 110 atoms): 47 to 558 s each on 16 vCPUs (Intel Xeon).", "r²SCAN+rVV10 single point of a slab in our DFT code, 5 runs (33 to 110 atoms): 26 to 420 s each on 16 vCPUs (Intel Xeon)."]}